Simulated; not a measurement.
{"formula": "Sr3NF3", "space_group": "Pm-3m", "property": "elastic stiffness", "method": {"name": "r²SCAN, from the stresses under strains of about 1% with the atoms relaxed, at 0 K", "program": "dft", "known_error": "In our tests of r²SCAN on semiconductors and insulators without moments, the bulk modulus was typically 6% from the measured one (167 crystals), and the shear modulus 4%, mostly too high (57)."}, "notes": ["The constants are the independent ones, in Voigt's notation.", "The first three moduli are a polycrystal's, as Hill's means of Reuss's and Voigt's bounds, and they give the sound speeds and the Debye temperature. The hydrostatic bulk modulus is a single crystal's, in the limit of zero pressure. The minimum conductivity is Cahill's estimate of what vibrations alone would carry in the same solid fully disordered, at high temperature, and isn't the crystal's.", "An elastically stable crystal can still have unstable vibrations.", "The remaining notes are on the crystal's structure and ground state.", "The gap in r²SCAN is typically 20 to 30% too narrow, by our tests."], "values": {"bulk_modulus_GPa": 64.7, "shear_modulus_GPa": 42.0, "young_modulus_GPa": 104, "poisson_ratio": 0.23, "elastically_stable": true, "elastic_constants_GPa": {"C11": 142, "C12": 25.9, "C44": 33.7}, "density_g_per_cm3": 4.07, "hydrostatic_bulk_modulus_GPa": 64.7, "bulk_modulus_bounds_GPa": [64.7, 64.7], "shear_modulus_bounds_GPa": [40.6, 43.5], "universal_anisotropy_index": 0.36, "bulk_over_shear_modulus": 1.54, "young_moduli_along_x_y_z_GPa": [134, 134, 134], "linear_compressibilities_along_x_y_z_per_TPa": [5.16, 5.16, 5.16], "longitudinal_sound_speed_km_per_s": 5.44, "transverse_sound_speed_km_per_s": 3.21, "mean_sound_speed_km_per_s": 3.56, "debye_temperature_K": 394, "minimum_lattice_thermal_conductivity_W_per_m_K": 0.91}, "structure": {"cell": {"a": 5.144}, "sites": [["Sr", "3c", 0, 0.5, 0.5], ["N", "1b", 0.5, 0.5, 0.5], ["F", "3d", 0.5, 0, 0]], "relaxed_in": "r²SCAN", "starting_structure": "a guess, made by putting other elements into another crystal's structure, and relaxing or resizing it with learned potentials"}, "ground_state": {"method": "r²SCAN", "program": "dft", "energy_above_hull_meV_per_atom": 86, "magnetic_order": "none"}, "run_times": {"this_property": ["r²SCAN relaxation in a fixed cell for the elastic constants, 2 runs (7 atoms, 128 k-points, 1 step): 6 s each on 4 vCPUs (AMD EPYC)."]}}